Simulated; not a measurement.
{"material": "Pnma YScO₃(110) on Cmc2₁ Ca₃Ti₂O₇(110)", "family": "junctions of semiconductors and insulators", "design": {"substrate": "Ca3Ti2O7", "film": "YScO3", "fit": 1}, "method": "One abrupt interface between two stoichiometric slabs in vacuum, at 0 K, with the film strained to the substrate. Indices are on the axes of each space group's standard setting. Each crystal was relaxed beforehand in r²SCAN+rVV10 in VASP. The learned potential PET-MAD ranked its faces and endings, and with D3 chose the arrangement, and but for magnetic metals and some other magnets set the film's thinning and inner displacements and each slab's far face, which DFT holds as they are. r²SCAN+rVV10 in our DFT code (PAW, 480 eV, dipole correction) relaxed up to 6 Å on each side of the interface, and the same atoms of each slab alone, for up to three pairs of endings. The values are those of the pair with the highest work of separation less the cost of its two cuts, which is the potential's less what the bare slabs gain in DFT. Band edges are those of the unstrained bulk crystals in HSE06, plus any spin–orbit shift from r²SCAN in VASP, lined up by the atoms' potentials in each slab's middle, and followed to the interface along any field there.", "check_against_measurements": {"summary": "The valence offsets were compared with published measurements on 103 pairs, whatever face was measured, and the conduction offsets on 40, many of them derived from measured gaps. They were 0.91 and 0.93 eV off (root mean square). Half of the valence offsets were within 0.38 eV, but 19 missed by over 1 eV, and the worst by 3.9 eV. Sorted afterwards, those with a face that is said to be made neutral by a partly filled plane, or with a warning of a field, did no better than predicting no change, and those with a gap of over 6 eV were about 1.2 eV off. The work and the dipole are unchecked. About a fifth of the library was added after this comparison: most of its magnets, ordered alloys and semimetals, every crystal of over 24 atoms, and those with Pr, Nd or a noble gas.", "properties": {"valence offset": {"bar": "missed, with a mean error in a change of 0.92 eV, against a bar of 0.35 and 1.76 for predicting no change", "least_change_taken_as_resolved": "0.95 eV"}, "conduction offset": {"bar": "missed, with a mean error in a change of 0.70 eV, against a bar of 0.35 and 1.42 for predicting no change", "least_change_taken_as_resolved": "0.95 eV"}}}, "known_limit": "Our DFT code often warns that a k-mesh, which is shifted off Γ, lacks the crystal's symmetry. For 107 bulk crystals with that warning, the HSE06 gaps were within 0.1 eV of VASP's. Its effect on the slabs is untested.", "warnings": ["Nothing tests how far the two crystals would react in time, or whether this interface could be grown. Other faces, endings or oxygen contents can give very different values."], "caution": "Some of these results are doubtful; see the notes after them.", "substrate": {"formula": "Ca3Ti2O7", "space_group": "Cmc2_1", "lattice_lengths_A": [19.41, 5.4, 5.436], "face": "(110)", "cells_in_the_ending": 1, "outer_planes_before_relaxing": "O, CaO at 0.9 Å, TiO₂ at 1.2 Å, Ca at 1.7 Å (the cut goes through a plane of CaO₂, and leaves it partly filled, with O)", "on_the_relaxed_bare_face": "each element's outermost atom lies at a depth of 0.0 Å for O, 0.5 Å for Ca and 0.9 Å for Ti", "hse06_gap_eV": 4.03, "r2scan_rvv10_gap_without_spin_orbit_coupling_eV": 2.87, "spin_orbit_coupling_included": false, "bare_ionisation_energy_eV": 6.86, "bare_electron_affinity_eV": 2.82}, "film": {"formula": "YScO3", "space_group": "Pnma", "lattice_lengths_A": [5.715, 7.888, 5.417], "face": "(110)", "cells_in_the_ending": 1, "outer_planes_before_relaxing": "O₂, YO at 0.7 Å, Sc₂ at 1.4 Å, YO at 2.1 Å (the cut goes through a plane of YO₃, and leaves it partly filled, with O₂)", "on_the_relaxed_bare_face": "each element's outermost atom lies at a depth of 0.0 Å for O, 0.5 Å for Y and 1.2 Å for Sc", "note": "The lattice lengths are the unstrained crystal's, and the bare levels the strained film's.", "hse06_gap_eV": 6.3, "r2scan_rvv10_gap_without_spin_orbit_coupling_eV": 5.03, "spin_orbit_coupling_included": true, "bare_ionisation_energy_eV": 7.6, "bare_electron_affinity_eV": 1.29}, "fit": "1 cell of YScO₃(110) on 1 of Ca₃Ti₂O₇(110), with [001] along [001], in 54.8 Å² and 176 atoms; the film is strained by +3.4% and +0.4% in the plane and −1.0% along its normal", "values": {"valence_offset_eV": 0.47, "conduction_offset_eV": 2.75, "work_of_separation_J_per_m2": 2.23, "shortest_distance_across_A": 1.87, "interface_dipole_eV": 1.22, "alignment": "staggered (type II), with the lower conduction edge in Ca₃Ti₂O₇ and the higher valence edge in YScO₃"}, "standard_errors": {}, "definitions": {"valence_offset_eV": "The film's valence edge less the substrate's.", "conduction_offset_eV": "The film's conduction edge less the substrate's.", "work_of_separation_J_per_m2": "The energy to part the interface into two relaxed slabs, with the film still strained.", "shortest_distance_across_A": "The shortest distance between an atom of the substrate and one of the film.", "interface_dipole_eV": "How far joining raises the film's levels against the substrate's, from where a common vacuum level puts them."}, "search": ["the learned potential PET-MAD, with D3's dispersion, relaxed 64 placings of 2 pairs of endings, and has a work of separation of 2.38 J/m² for this one", "Ca₃Ti₂O₇ ends, before relaxing and in one cell of its face, in O, CaO at 0.9 Å, TiO₂ at 1.2 Å, Ca at 1.7 Å (the cut goes through a plane of CaO₂, and leaves it partly filled, with O)", "YScO₃ ends, before relaxing and in one cell of its face, in O₂, YO at 0.7 Å, Sc₂ at 1.4 Å, YO at 2.1 Å (the cut goes through a plane of YO₃, and leaves it partly filled, with O₂)"], "other_endings": ["in the same DFT with YScO₃ ending in Y, O₂ at 0.5 Å, O at 0.9 Å, Sc₂ at 1.5 Å (the cut goes through a plane of YO₃, and leaves it partly filled, with O₂), which ranks 0.68 J/m² behind: valence offset +0.29 eV, conduction offset +2.57 eV, dipole −0.63 eV and work of separation 1.46 J/m², with a bare ionisation energy of 5.93 eV for YScO₃ and O–Ti nearest across (its joined cell's furthest atom, of O, moved 0.82 Å)"], "bonding": "shortest distance across 1.87 Å (O–Ti, the film's atom first); contacts within 1.17 times their covalent radii and 0.7 Å of both atoms' shortest: O–Ti 1.8 per nm² at 1.87 Å, Sc–O 5.5 per nm² at 2.11–2.35 Å, Y–O 5.5 per nm² at 2.16–2.54 Å, O–Ca 5.5 per nm² at 2.23–2.44 Å", "structure": {"cell_A": [[5.436, 0.0, 0.0], [0.0, 10.074, 0.0], [0.0, 0.0, 53.76]], "symbols": "O Ca O Ti O O Ca Ti O Ca O O O O Ca O Ti Ca O O Ti O O Ca Ca O O Ti O O Ca Ti O Ca O O O O Ca O Ti Ca O O Ti O O Ca Ca O O Ti O O Ca Ti O Ca O O O O Ca O Ti Ca O O Ti O O Ca Ca O O Ti O O Ca Ti O Ca O O O O Ca O Ti Ca O O Ti O Ca O O O Y O Sc Sc O Y O O O O Y O Sc Sc O Y O O O O Y O Sc Sc O Y O O O O Y O Sc Sc O Y O O O O Y O Sc Sc O Y O O O O Y O Sc Sc O Y O O O O Y O Sc Sc O Y O O O O Y O Sc Sc O Y O O", "substrate_atoms": 96, "positions_from_the_learned_potential_A": [[0.67, 6.78, 7.04], [4.97, 8.64, 7.55], [2.7, 8.67, 7.51], [2.2, 6.96, 7.95], [0.71, 3.11, 8.09], [2.76, 5.07, 7.95], [5.05, 5.19, 8.31], [2.2, 3.51, 8.96], [4.13, 7.17, 9.16], [5.0, 1.82, 9.57], [1.42, 7.28, 9.59], [5.38, 9.63, 9.53], [2.66, 1.77, 9.62], [4.1, 4.01, 10.05], [2.33, 9.5, 9.8], [1.4, 4.24, 10.43], [5.17, 7.89, 10.54], [2.71, 6.07, 11.09], [5.12, 6.19, 11.47], [3.68, 8.54, 11.53], [5.16, 4.23, 11.56], [5.38, 2.29, 11.77], [0.96, 8.61, 11.97], [2.32, 2.56, 11.96], [5.03, 0.26, 12.72], [3.67, 4.31, 12.73], [2.61, 0.53, 12.95], [2.49, 8.68, 13.14], [0.95, 4.42, 13.14], [2.43, 6.72, 13.29], [5.43, 6.82, 13.68], [2.49, 4.96, 14.17], [4.09, 8.7, 14.32], [5.03, 3.32, 14.67], [1.37, 8.81, 14.72], [5.33, 1.07, 14.9], [2.61, 3.21, 15.01], [4.09, 5.55, 15.19], [2.31, 0.96, 15.24], [1.37, 5.66, 15.6], [5.21, 9.4, 15.74], [2.71, 7.53, 16.23], [5.15, 7.64, 16.62], [3.67, 9.93, 16.77], [5.21, 5.68, 16.78], [5.33, 3.76, 16.96], [0.95, 10.05, 17.18], [2.31, 4.02, 17.19], [5.03, 1.71, 17.92], [3.67, 5.76, 17.94], [2.61, 1.98, 18.15], [2.49, 0.05, 18.34], [0.95, 5.87, 18.34], [2.43, 8.16, 18.49], [5.43, 8.27, 18.88], [2.49, 6.4, 19.37], [4.09, 0.07, 19.52], [5.03, 4.77, 19.88], [1.37, 0.18, 19.92], [5.33, 2.52, 20.11], [2.61, 4.66, 20.21], [4.09, 7.0, 20.4], [2.31, 2.41, 20.44], [1.37, 7.11, 20.8], [5.21, 0.77, 20.94], [2.71, 8.98, 21.44], [5.15, 9.09, 21.83], [3.67, 1.31, 21.98], [5.21, 7.13, 21.98], [5.33, 5.2, 22.16], [0.98, 1.43, 22.34], [2.34, 5.5, 22.36], [5.01, 3.14, 23.0], [3.73, 7.23, 23.22], [2.66, 3.43, 23.35], [2.49, 1.49, 23.53], [1.0, 7.27, 23.55], [2.4, 9.61, 23.7], [5.38, 9.68, 24.06], [2.4, 7.88, 24.67], [4.13, 1.43, 24.68], [4.98, 6.24, 25.09], [1.31, 1.63, 25.05], [5.43, 4.03, 25.15], [2.67, 6.21, 25.52], [3.99, 8.71, 25.8], [2.27, 4.0, 25.53], [1.24, 8.56, 25.98], [5.17, 2.43, 25.99], [2.54, 0.44, 26.52], [0.49, 9.63, 28.38], [3.55, 2.78, 26.76], [5.04, 8.41, 27.32], [5.34, 6.58, 27.34], [2.08, 6.81, 27.8], [3.76, 8.08, 28.63], [3.64, 1.89, 46.72], [0.9, 3.51, 46.19], [1.68, 1.46, 46.16], [0.44, 9.49, 45.99], [1.75, 8.31, 45.14], [4.52, 3.06, 45.49], [2.9, 6.67, 44.97], [1.66, 4.81, 44.54], [2.54, 0.02, 44.51], [0.05, 1.72, 44.27], [2.78, 2.9, 44.14], [4.97, 4.7, 44.03], [4.66, 9.75, 44.09], [0.45, 7.71, 43.76], [4.19, 6.48, 43.25], [1.71, 1.46, 43.07], [2.66, 5.31, 42.53], [4.22, 3.35, 42.29], [3.54, 8.35, 42.37], [0.58, 10.02, 42.08], [3.3, 1.27, 41.82], [0.93, 2.92, 41.74], [1.43, 7.92, 41.69], [5.37, 5.94, 41.45], [1.6, 4.78, 40.86], [4.31, 9.82, 40.86], [3.27, 3.65, 40.3], [1.71, 1.59, 40.01], [2.3, 6.64, 39.98], [5.35, 8.32, 39.77], [2.63, 9.58, 39.66], [5.02, 1.19, 39.45], [4.42, 6.24, 39.42], [0.55, 4.18, 39.13], [4.32, 3.05, 38.57], [1.6, 8.08, 38.57], [2.64, 1.91, 38.01], [4.21, 9.93, 37.72], [3.61, 4.9, 37.69], [0.57, 6.59, 37.48], [3.28, 7.85, 37.36], [0.89, 9.54, 37.16], [1.49, 4.51, 37.13], [5.36, 2.45, 36.84], [1.6, 1.31, 36.28], [4.31, 6.35, 36.28], [3.27, 0.18, 35.71], [1.71, 8.2, 35.43], [2.3, 3.17, 35.4], [5.35, 4.85, 35.19], [2.63, 6.12, 35.07], [5.02, 7.8, 34.87], [4.42, 2.77, 34.84], [0.55, 0.71, 34.55], [4.32, 9.65, 33.99], [1.6, 4.62, 33.99], [2.65, 8.52, 33.42], [4.22, 6.51, 33.14], [3.6, 1.45, 33.1], [0.5, 3.11, 33.0], [3.28, 4.43, 32.78], [0.93, 6.1, 32.62], [1.46, 1.08, 32.54], [5.32, 9.05, 32.23], [1.57, 7.94, 31.66], [4.31, 2.95, 31.77], [3.4, 6.85, 31.13], [1.8, 4.89, 30.79], [2.14, 9.82, 30.85], [5.29, 1.5, 30.61], [2.55, 2.7, 30.56], [5.13, 4.35, 30.31], [4.22, 9.59, 30.22], [0.91, 6.93, 29.97], [4.53, 6.22, 29.51], [1.47, 1.14, 29.37], [2.96, 5.02, 28.82], [4.06, 2.96, 28.83], [3.26, 0.86, 28.6], [0.59, 2.33, 27.66]], "relaxed_positions_A": [[0.67, 6.78, 7.04], [4.97, 8.64, 7.55], [2.7, 8.67, 7.51], [2.2, 6.96, 7.95], [0.71, 3.11, 8.09], [2.76, 5.07, 7.95], [5.05, 5.19, 8.31], [2.2, 3.51, 8.96], [4.13, 7.17, 9.16], [5.0, 1.82, 9.57], [1.42, 7.28, 9.59], [5.38, 9.63, 9.53], [2.66, 1.77, 9.62], [4.1, 4.01, 10.05], [2.33, 9.5, 9.8], [1.4, 4.24, 10.43], [5.17, 7.89, 10.54], [2.71, 6.07, 11.09], [5.12, 6.19, 11.47], [3.68, 8.54, 11.53], [5.16, 4.23, 11.56], [5.38, 2.29, 11.77], [0.96, 8.61, 11.97], [2.32, 2.56, 11.96], [5.03, 0.26, 12.72], [3.67, 4.31, 12.73], [2.61, 0.53, 12.95], [2.49, 8.68, 13.14], [0.95, 4.42, 13.14], [2.43, 6.72, 13.29], [5.43, 6.82, 13.68], [2.49, 4.96, 14.17], [4.09, 8.7, 14.32], [5.03, 3.32, 14.67], [1.37, 8.81, 14.72], [5.33, 1.07, 14.9], [2.61, 3.21, 15.01], [4.09, 5.55, 15.19], [2.31, 0.96, 15.24], [1.37, 5.66, 15.6], [5.21, 9.4, 15.74], [2.71, 7.53, 16.23], [5.15, 7.64, 16.62], [3.67, 9.93, 16.77], [5.21, 5.68, 16.78], [5.33, 3.76, 16.96], [0.95, 10.05, 17.18], [2.31, 4.02, 17.19], [5.03, 1.71, 17.92], [3.67, 5.76, 17.94], [2.61, 1.98, 18.15], [2.49, 0.05, 18.34], [0.95, 5.87, 18.34], [2.43, 8.16, 18.49], [5.43, 8.27, 18.88], [2.49, 6.4, 19.37], [4.09, 0.07, 19.52], [5.03, 4.77, 19.88], [1.37, 0.18, 19.92], [5.33, 2.52, 20.11], [2.61, 4.66, 20.21], [4.09, 7.0, 20.4], [2.31, 2.41, 20.44], [1.37, 7.11, 20.8], [5.21, 0.77, 20.94], [2.71, 8.98, 21.44], [5.15, 9.09, 21.83], [3.67, 1.31, 21.98], [5.21, 7.13, 21.98], [5.33, 5.2, 22.16], [0.97, 1.43, 22.33], [2.34, 5.5, 22.38], [5.02, 3.14, 23.01], [3.73, 7.24, 23.22], [2.65, 3.44, 23.35], [2.49, 1.49, 23.54], [0.99, 7.28, 23.54], [2.4, 9.61, 23.69], [5.38, 9.68, 24.06], [2.4, 7.89, 24.67], [4.13, 1.43, 24.67], [4.99, 6.26, 25.1], [1.31, 1.64, 25.05], [5.42, 4.04, 25.17], [2.66, 6.21, 25.51], [3.98, 8.7, 25.8], [2.27, 4.0, 25.56], [1.22, 8.56, 25.96], [5.16, 2.44, 26.0], [2.53, 0.44, 26.54], [0.51, 9.62, 28.37], [3.54, 2.76, 26.76], [5.03, 8.41, 27.33], [5.33, 6.58, 27.35], [2.08, 6.81, 27.82], [3.75, 8.08, 28.64], [3.63, 1.88, 46.73], [0.9, 3.51, 46.2], [1.68, 1.46, 46.17], [0.44, 9.48, 46.0], [1.74, 8.31, 45.15], [4.51, 3.06, 45.5], [2.9, 6.67, 44.98], [1.66, 4.81, 44.54], [2.53, 0.02, 44.52], [0.05, 1.72, 44.28], [2.78, 2.9, 44.15], [4.97, 4.7, 44.04], [4.66, 9.75, 44.1], [0.45, 7.71, 43.77], [4.19, 6.48, 43.26], [1.71, 1.46, 43.08], [2.66, 5.31, 42.54], [4.22, 3.35, 42.3], [3.54, 8.35, 42.38], [0.58, 10.02, 42.08], [3.3, 1.27, 41.83], [0.92, 2.92, 41.75], [1.43, 7.91, 41.7], [5.37, 5.94, 41.46], [1.59, 4.78, 40.87], [4.31, 9.82, 40.87], [3.27, 3.65, 40.3], [1.7, 1.59, 40.02], [2.3, 6.64, 39.99], [5.34, 8.32, 39.78], [2.63, 9.58, 39.66], [5.02, 1.19, 39.46], [4.42, 6.24, 39.43], [0.55, 4.18, 39.14], [4.31, 3.05, 38.58], [1.59, 8.08, 38.58], [2.64, 1.91, 38.01], [4.2, 9.93, 37.73], [3.61, 4.9, 37.7], [0.56, 6.58, 37.49], [3.28, 7.85, 37.37], [0.89, 9.53, 37.17], [1.48, 4.51, 37.14], [5.36, 2.45, 36.85], [1.59, 1.31, 36.29], [4.31, 6.35, 36.29], [3.27, 0.18, 35.72], [1.7, 8.2, 35.44], [2.3, 3.17, 35.41], [5.34, 4.85, 35.2], [2.63, 6.11, 35.08], [5.02, 7.8, 34.88], [4.42, 2.77, 34.85], [0.55, 0.71, 34.56], [4.31, 9.65, 34.0], [1.59, 4.62, 33.99], [2.65, 8.51, 33.42], [4.21, 6.51, 33.16], [3.6, 1.44, 33.1], [0.5, 3.11, 33.0], [3.27, 4.43, 32.78], [0.92, 6.1, 32.62], [1.46, 1.08, 32.56], [5.32, 9.05, 32.23], [1.56, 7.93, 31.67], [4.3, 2.95, 31.79], [3.41, 6.85, 31.13], [1.8, 4.89, 30.8], [2.13, 9.82, 30.85], [5.28, 1.5, 30.6], [2.54, 2.7, 30.56], [5.14, 4.34, 30.31], [4.22, 9.59, 30.24], [0.92, 6.92, 29.96], [4.54, 6.21, 29.53], [1.47, 1.13, 29.38], [2.97, 5.01, 28.81], [4.06, 2.95, 28.84], [3.27, 0.85, 28.61], [0.59, 2.33, 27.66]], "largest_force_eV_per_A": 0.053}, "notes_on_the_results": {"warnings": ["Ca₃Ti₂O₇'s bare levels, and so the dipole, are those of its partly filled plane, and may be far from a real surface's. So may the line-up, where the crystals hardly bond.", "YScO₃'s bare levels, and so the dipole, are those of its partly filled plane, and may be far from a real surface's. So may the line-up, where the crystals hardly bond.", "The joined cell has rearranged, moving an atom of O in Ca₃Ti₂O₇ by 1.8 Å, and another search could end elsewhere.", "The crystals have begun to react or mix, and the values include that. These atoms have lost at least half of their shortest bonds to their own crystal, and are bonded to the other: 1 O of Ca₃Ti₂O₇ (from Ti to Sc)."]}, "run_times": ["structure search with the learned potential PET-MAD and D3 (176 atoms): 724 s on 16 vCPUs (AMD EPYC).", "r²SCAN+rVV10 potentials and edges of a bulk crystal in our DFT code, 2 runs (20 to 24 atoms): 9 to 13 s each on 16 vCPUs (AMD EPYC).", "HSE06 band edges of a bulk crystal in our DFT code, 2 runs (20 to 24 atoms): 14 to 19 s each on 60 vCPUs (AMD EPYC).", "r²SCAN+rVV10 relaxation of a slab in our DFT code, 5 runs (80 to 176 atoms): 97 to 587 s each on 16 vCPUs (Intel Xeon).", "r²SCAN+rVV10 single point of a slab in our DFT code, 5 runs (80 to 176 atoms): 52 to 225 s each on 16 vCPUs (Intel Xeon)."]}